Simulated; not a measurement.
{"material": "I4/mmm Rb₂CaH₄(001) on R-3m CuFeO₂(01-12)", "family": "junctions of semiconductors and insulators", "design": {"substrate": "CuFeO2", "film": "Rb2CaH4", "fit": 1}, "method": "One abrupt interface between two stoichiometric slabs in vacuum, at 0 K, with the film strained to the substrate. Indices are on the axes of each space group's standard setting. Each crystal was relaxed beforehand in r²SCAN+rVV10 in VASP. The learned potential PET-MAD ranked its faces and endings, and with D3 chose the arrangement, and but for magnetic metals and some other magnets set the film's thinning and inner displacements and each slab's far face, which DFT holds as they are. r²SCAN+rVV10 in our DFT code (PAW, 480 eV, dipole correction) relaxed up to 6 Å on each side of the interface, and the same atoms of each slab alone, for up to three pairs of endings. The values are those of the pair with the highest work of separation less the cost of its two cuts, which is the potential's less what the bare slabs gain in DFT. Band edges are those of the unstrained bulk crystals in HSE06, plus any spin–orbit shift from r²SCAN in VASP, lined up by the atoms' potentials in each slab's middle, and followed to the interface along any field there.", "check_against_measurements": {"summary": "The valence offsets were compared with published measurements on 103 pairs, whatever face was measured, and the conduction offsets on 40, many of them derived from measured gaps. They were 0.91 and 0.93 eV off (root mean square). Half of the valence offsets were within 0.38 eV, but 19 missed by over 1 eV, and the worst by 3.9 eV. Sorted afterwards, those with a face that is said to be made neutral by a partly filled plane, or with a warning of a field, did no better than predicting no change, and those with a gap of over 6 eV were about 1.2 eV off. The work and the dipole are unchecked. About a fifth of the library was added after this comparison: most of its magnets, ordered alloys and semimetals, every crystal of over 24 atoms, and those with Pr, Nd or a noble gas.", "properties": {"valence offset": {"bar": "missed, with a mean error in a change of 0.92 eV, against a bar of 0.35 and 1.76 for predicting no change", "least_change_taken_as_resolved": "0.95 eV"}, "conduction offset": {"bar": "missed, with a mean error in a change of 0.70 eV, against a bar of 0.35 and 1.42 for predicting no change", "least_change_taken_as_resolved": "0.95 eV"}}}, "known_limit": "Our DFT code often warns that a k-mesh, which is shifted off Γ, lacks the crystal's symmetry. For 107 bulk crystals with that warning, the HSE06 gaps were within 0.1 eV of VASP's. Its effect on the slabs is untested.", "warnings": ["HSE06 can miss a magnet's gap by over 1 eV. It makes those of iron(III)'s and chromium(III)'s oxides too wide, and those of manganese(II)'s compounds too narrow.", "Nothing tests how far the two crystals would react in time, or whether this interface could be grown. Other faces, endings or oxygen contents can give very different values."], "caution": "Some of these results are doubtful; see the notes after them.", "substrate": {"formula": "CuFeO2", "space_group": "R-3m", "lattice_lengths_A": [3.002, 3.002, 17.233], "face": "(01-12)", "cells_in_the_ending": 1, "outer_planes_before_relaxing": "O₂, Cu₂Fe₂ at 0.5 Å, O₂ at 1.1 Å, O₂ at 2.5 Å", "on_the_relaxed_bare_face": "each element's outermost atom lies at a depth of 0.0 Å for O, 0.5 Å for Fe and 0.6 Å for Cu", "hse06_gap_eV": 1.72, "r2scan_rvv10_gap_without_spin_orbit_coupling_eV": 0.54, "spin_orbit_coupling_included": false, "bare_ionisation_energy_eV": 5.77, "bare_electron_affinity_eV": 4.06}, "film": {"formula": "Rb2CaH4", "space_group": "I4/mmm", "lattice_lengths_A": [4.459, 4.459, 14.713], "face": "(001)", "cells_in_the_ending": 1, "outer_planes_before_relaxing": "RbH, CaH₂ at 2.3 Å", "on_the_relaxed_bare_face": "each element's outermost atom lies at a depth of 0.0 Å for Rb, 0.0 Å for H and 2.3 Å for Ca", "note": "The lattice lengths are the unstrained crystal's, and the bare levels the strained film's.", "hse06_gap_eV": 4.43, "r2scan_rvv10_gap_without_spin_orbit_coupling_eV": 3.72, "spin_orbit_coupling_included": true, "bare_ionisation_energy_eV": 4.22, "bare_electron_affinity_eV": -0.2}, "fit": "4 cells of Rb₂CaH₄(001) on 2 of CuFeO₂(01-12), with [1-10] along [2-1-10], in 72.0 Å² and 228 atoms; the film is strained by −4.8% and −4.9% in the plane and +1.7% along its normal", "values": {"valence_offset_eV": -1.24, "conduction_offset_eV": 1.47, "work_of_separation_J_per_m2": 0.59, "shortest_distance_across_A": 1.84, "interface_dipole_eV": -2.79, "alignment": "straddling (type I), with the lower conduction edge in CuFeO₂ and the higher valence edge in CuFeO₂"}, "standard_errors": {}, "definitions": {"valence_offset_eV": "The film's valence edge less the substrate's.", "conduction_offset_eV": "The film's conduction edge less the substrate's.", "work_of_separation_J_per_m2": "The energy to part the interface into two relaxed slabs, with the film still strained.", "shortest_distance_across_A": "The shortest distance between an atom of the substrate and one of the film.", "interface_dipole_eV": "How far joining raises the film's levels against the substrate's, from where a common vacuum level puts them."}, "search": ["the learned potential PET-MAD, with D3's dispersion, relaxed 32 placings, and has a work of separation of 0.68 J/m² for this one", "CuFeO₂ ends, before relaxing and in one cell of its face, in O₂, Cu₂Fe₂ at 0.5 Å, O₂ at 1.1 Å, O₂ at 2.5 Å", "Rb₂CaH₄ ends, before relaxing and in one cell of its face, in RbH, CaH₂ at 2.3 Å", "the potential has no spin, and was given Ga in place of Fe"], "other_endings": [], "bonding": "shortest distance across 1.84 Å (H–Fe, the film's atom first); contacts within 1.17 times their covalent radii and 0.7 Å of both atoms' shortest: H–Fe 2.8 per nm² at 1.84 Å, Rb–O 11.1 per nm² at 3.00–3.05 Å, Rb–Fe 2.8 per nm² at 3.08 Å, Rb–Cu 5.6 per nm² at 3.24–3.25 Å", "magnetism": ["bulk CuFeO₂ is antiferromagnetic, with 4.1 µB on Fe, which came lowest from 4 collinear starts in VASP's r²SCAN before it was relaxed, though another nearly ties with it; longer and non-collinear orders weren't tried, and the real crystal's may differ", "in our DFT code's spheres, which differ from VASP's, its magnetic atoms nearest the interface have 3.7 µB on Fe, against 3.7 µB on Fe at the bare face; inside the slab they have 3.9 µB on Fe", "CuFeO₂'s cells are counted as magnetic ones, and its slab's moments needn't cancel", "CuFeO₂'s edges leave out spin–orbit coupling", "with spins started as in the bulk, the joined cell has 0.0 µB, and its parts 0.0"], "moments_of_the_structures_atoms_bohr_magnetons": [-0.3, 0.3, -0.01, 3.73, 0.01, -3.73, -0.28, 0.28, -0.33, 0.33, 0.01, 3.88, -0.01, -3.88, -0.3, 0.3, -0.3, 0.3, -0.0, 3.86, -0.0, -3.86, -0.29, 0.29, -0.29, 0.29, -0.0, 3.9, 0.0, -3.9, -0.3, 0.3, -0.3, 0.3, -0.0, 3.9, 0.0, -3.9, -0.3, 0.3, -0.3, 0.3, -0.0, 3.9, 0.0, -3.9, -0.3, 0.3, -0.29, 0.29, -0.0, 3.89, 0.0, -3.89, -0.3, 0.3, -0.3, 0.3, 0.0, 3.87, -0.0, -3.87, -0.29, 0.29, -0.28, 0.28, 0.0, 3.69, -0.0, -3.69, -0.28, 0.28, -0.3, 0.3, -0.01, 3.73, 0.01, -3.73, -0.28, 0.28, -0.33, 0.33, 0.01, 3.88, -0.01, -3.88, -0.3, 0.3, -0.3, 0.3, -0.0, 3.86, -0.0, -3.86, -0.29, 0.29, -0.29, 0.29, -0.0, 3.9, 0.0, -3.9, -0.3, 0.3, -0.3, 0.3, -0.0, 3.9, 0.0, -3.9, -0.3, 0.3, -0.3, 0.3, -0.0, 3.9, 0.0, -3.9, -0.3, 0.3, -0.29, 0.29, -0.0, 3.89, 0.0, -3.89, -0.3, 0.3, -0.28, 0.28, -0.02, 3.87, 0.02, -3.87, -0.33, 0.33, -0.28, 0.28, 0.0, 3.71, -0.0, -3.71, -0.28, 0.28, -0.0, 0.0, 0.0, -0.0, -0.0, 0.0, -0.0, -0.0, 0.0, 0.0, 0.0, -0.0, -0.0, -0.0, -0.0, -0.0, 0.0, -0.0, 0.0, -0.0, 0.0, -0.0, -0.0, -0.0, 0.0, 0.0, -0.0, 0.0, 0.0, 0.0, -0.0, -0.0, 0.0, 0.0, 0.0, 0.0, 0.0, -0.0, 0.0, -0.0, 0.0, -0.0, -0.0, 0.0, 0.0, -0.0, 0.0, 0.0, -0.0, 0.0, -0.0, -0.0, 0.0, 0.0, -0.0, -0.0, -0.0, -0.0, -0.0, -0.0, -0.0, -0.01, -0.05, -0.0, -0.0, -0.0, 0.0, -0.0, -0.0, -0.0, -0.0, 0.0, 0.0, -0.0, -0.0, 0.0, 0.0, 0.0, 0.0, 0.0, 0.0, 0.0, 0.01, 0.05], "structure": {"cell_A": [[6.003, 0.0, 0.0], [0.0, 12.0, 0.0], [0.0, 0.0, 56.0]], "symbols": "O O Cu Fe Cu Fe O O O O Cu Fe Cu Fe O O O O Cu Fe Cu Fe O O O O Cu Fe Cu Fe O O O O Cu Fe Cu Fe O O O O Cu Fe Cu Fe O O O O Cu Fe Cu Fe O O O O Cu Fe Cu Fe O O O O Cu Fe Cu Fe O O O O Cu Fe Cu Fe O O O O Cu Fe Cu Fe O O O O Cu Fe Cu Fe O O O O Cu Fe Cu Fe O O O O Cu Fe Cu Fe O O O O Cu Fe Cu Fe O O O O Cu Fe Cu Fe O O O O Cu Fe Cu Fe O O O O Cu Fe Cu Fe O O H Rb Ca H H Rb H H Rb Ca H H Rb H H Rb Ca H H Rb H H Rb Ca H H Rb H H Rb Ca H H Rb H H Rb Ca H H Rb H H Rb Ca H H Rb H H Rb Ca H H Rb H H Rb Ca H H Rb H H Rb Ca H H Rb H H Rb Ca H H Rb H H Rb Ca H H Rb H", "substrate_atoms": 144, "positions_from_the_learned_potential_A": [[1.5, 4.73, 6.62], [1.5, 10.73, 6.61], [1.5, 8.95, 7.18], [3.0, 11.74, 7.18], [1.5, 2.95, 7.18], [3.0, 5.74, 7.18], [1.5, 7.11, 7.54], [1.5, 1.11, 7.55], [3.0, 5.5, 9.09], [3.0, 11.5, 9.09], [3.0, 9.72, 9.59], [1.5, 0.74, 9.52], [3.0, 3.72, 9.59], [1.5, 6.73, 9.52], [3.0, 7.93, 10.05], [3.0, 1.93, 10.05], [1.5, 6.24, 11.44], [1.5, 0.24, 11.44], [1.5, 10.49, 11.97], [3.0, 1.5, 11.97], [1.5, 4.49, 11.97], [3.0, 7.49, 11.97], [1.5, 8.75, 12.49], [1.5, 2.75, 12.49], [3.0, 6.99, 13.93], [3.0, 0.99, 13.93], [3.0, 11.25, 14.46], [1.5, 2.25, 14.46], [3.0, 5.25, 14.46], [1.5, 8.25, 14.46], [3.0, 9.5, 14.98], [3.0, 3.5, 14.98], [1.5, 7.74, 16.42], [1.5, 1.74, 16.42], [1.5, 12.0, 16.95], [3.0, 3.0, 16.95], [1.5, 6.0, 16.95], [3.0, 9.0, 16.95], [1.5, 10.25, 17.47], [1.5, 4.25, 17.47], [3.0, 8.49, 18.91], [3.0, 2.49, 18.91], [3.0, 0.75, 19.43], [1.5, 3.75, 19.43], [3.0, 6.75, 19.43], [1.5, 9.75, 19.43], [3.0, 11.0, 19.96], [3.0, 5.0, 19.96], [1.5, 9.24, 21.4], [1.5, 3.24, 21.4], [1.5, 1.5, 21.92], [3.0, 4.5, 21.92], [1.5, 7.5, 21.92], [3.0, 10.5, 21.92], [1.51, 11.7, 22.42], [1.51, 5.7, 22.42], [3.0, 10.01, 23.84], [3.0, 4.01, 23.84], [3.0, 2.23, 24.37], [1.53, 5.25, 24.36], [3.0, 8.23, 24.37], [1.53, 11.25, 24.36], [3.0, 0.45, 24.9], [3.0, 6.45, 24.9], [1.44, 10.83, 26.3], [1.44, 4.83, 26.3], [1.36, 2.98, 26.59], [6.0, 6.24, 26.58], [1.35, 8.98, 26.59], [0.0, 0.24, 26.58], [1.45, 1.25, 27.28], [1.45, 7.25, 27.28], [4.5, 4.73, 6.62], [4.5, 10.73, 6.61], [4.5, 8.95, 7.18], [6.0, 11.74, 7.18], [4.5, 2.95, 7.18], [6.0, 5.74, 7.18], [4.5, 7.11, 7.54], [4.5, 1.11, 7.55], [0.0, 5.5, 9.09], [0.0, 11.5, 9.09], [0.0, 9.72, 9.59], [4.5, 0.74, 9.52], [0.0, 3.72, 9.59], [4.5, 6.73, 9.52], [0.0, 7.93, 10.05], [0.0, 1.93, 10.05], [4.5, 6.24, 11.44], [4.5, 0.24, 11.44], [4.5, 10.49, 11.97], [6.0, 1.5, 11.97], [4.5, 4.49, 11.97], [6.0, 7.49, 11.97], [4.5, 8.75, 12.49], [4.5, 2.75, 12.49], [6.0, 6.99, 13.93], [6.0, 0.99, 13.93], [6.0, 11.25, 14.46], [4.5, 2.25, 14.46], [6.0, 5.25, 14.46], [4.5, 8.25, 14.46], [6.0, 9.5, 14.98], [6.0, 3.5, 14.98], [4.5, 7.74, 16.42], [4.5, 1.74, 16.42], [4.5, 12.0, 16.95], [6.0, 3.0, 16.95], [4.5, 6.0, 16.95], [6.0, 9.0, 16.95], [4.5, 10.25, 17.47], [4.5, 4.25, 17.47], [6.0, 8.49, 18.91], [6.0, 2.49, 18.91], [6.0, 0.75, 19.43], [4.5, 3.75, 19.43], [6.0, 6.75, 19.43], [4.5, 9.75, 19.43], [6.0, 11.0, 19.96], [6.0, 5.0, 19.96], [4.5, 9.24, 21.4], [4.5, 3.24, 21.4], [4.5, 1.5, 21.92], [6.0, 4.5, 21.92], [4.5, 7.5, 21.92], [6.0, 10.5, 21.92], [4.49, 11.7, 22.42], [4.49, 5.7, 22.42], [0.0, 10.06, 23.83], [0.0, 4.06, 23.83], [0.0, 2.28, 24.25], [4.47, 5.25, 24.36], [0.0, 8.27, 24.25], [4.47, 11.25, 24.36], [0.0, 0.49, 24.71], [0.0, 6.49, 24.71], [4.57, 10.83, 26.3], [4.56, 4.83, 26.3], [4.65, 2.98, 26.6], [3.0, 6.06, 26.97], [4.65, 8.98, 26.6], [3.0, 0.06, 26.97], [4.55, 1.25, 27.28], [4.55, 7.25, 27.28], [0.07, 9.05, 49.39], [3.06, 9.06, 49.33], [0.06, 9.06, 47.07], [4.56, 7.56, 47.05], [4.56, 10.56, 47.06], [3.06, 9.06, 44.84], [0.06, 9.06, 44.75], [3.06, 9.06, 41.93], [0.06, 9.06, 41.84], [3.06, 9.06, 39.6], [4.57, 10.55, 39.6], [4.56, 7.56, 39.6], [0.06, 9.06, 37.36], [3.06, 9.06, 37.27], [0.06, 9.06, 34.45], [3.06, 9.06, 34.36], [0.03, 9.09, 32.01], [1.84, 10.29, 32.1], [1.31, 7.29, 31.97], [2.97, 8.84, 29.41], [0.0, 9.21, 29.83], [0.07, 3.05, 49.39], [3.06, 3.06, 49.33], [0.06, 3.06, 47.07], [4.56, 1.56, 47.05], [4.56, 4.56, 47.06], [3.06, 3.06, 44.84], [0.06, 3.06, 44.75], [3.06, 3.06, 41.93], [0.06, 3.06, 41.84], [3.06, 3.06, 39.6], [4.57, 4.55, 39.6], [4.56, 1.56, 39.6], [0.06, 3.06, 37.36], [3.06, 3.06, 37.27], [0.06, 3.06, 34.45], [3.06, 3.06, 34.36], [0.04, 3.09, 32.01], [1.84, 4.29, 32.1], [1.31, 1.29, 31.97], [2.97, 2.84, 29.41], [0.0, 3.21, 29.83], [3.07, 0.05, 49.39], [0.06, 0.06, 49.33], [3.06, 0.06, 47.07], [1.56, 10.56, 47.05], [1.56, 1.56, 47.06], [0.06, 0.06, 44.84], [3.06, 0.06, 44.75], [0.06, 0.06, 41.93], [3.06, 0.06, 41.84], [0.06, 0.06, 39.6], [1.57, 1.55, 39.6], [1.55, 10.56, 39.6], [3.06, 0.06, 37.36], [0.06, 0.06, 37.27], [3.06, 0.06, 34.45], [0.06, 0.06, 34.36], [3.04, 0.03, 32.24], [4.3, 1.74, 31.92], [4.8, 10.85, 32.17], [5.94, 0.17, 29.7], [3.01, 11.48, 28.55], [3.07, 6.05, 49.39], [0.06, 6.06, 49.33], [3.06, 6.06, 47.07], [1.56, 4.56, 47.05], [1.56, 7.56, 47.06], [0.06, 6.06, 44.84], [3.06, 6.06, 44.75], [0.06, 6.06, 41.93], [3.06, 6.06, 41.84], [0.06, 6.06, 39.6], [1.57, 7.55, 39.6], [1.55, 4.56, 39.6], [3.06, 6.06, 37.36], [0.06, 6.06, 37.27], [3.06, 6.06, 34.45], [0.06, 6.06, 34.36], [3.04, 6.03, 32.24], [4.3, 7.74, 31.93], [4.8, 4.85, 32.17], [5.94, 6.17, 29.7], [3.0, 5.48, 28.55]], "relaxed_positions_A": [[1.5, 4.73, 6.62], [1.5, 10.73, 6.61], [1.5, 8.95, 7.18], [3.0, 11.74, 7.18], [1.5, 2.95, 7.18], [3.0, 5.74, 7.18], [1.5, 7.11, 7.54], [1.5, 1.11, 7.55], [3.0, 5.5, 9.09], [3.0, 11.5, 9.09], [3.0, 9.72, 9.59], [1.5, 0.74, 9.52], [3.0, 3.72, 9.59], [1.5, 6.73, 9.52], [3.0, 7.93, 10.05], [3.0, 1.93, 10.05], [1.5, 6.24, 11.44], [1.5, 0.24, 11.44], [1.5, 10.49, 11.97], [3.0, 1.5, 11.97], [1.5, 4.49, 11.97], [3.0, 7.49, 11.97], [1.5, 8.75, 12.49], [1.5, 2.75, 12.49], [3.0, 6.99, 13.93], [3.0, 0.99, 13.93], [3.0, 11.25, 14.46], [1.5, 2.25, 14.46], [3.0, 5.25, 14.46], [1.5, 8.25, 14.46], [3.0, 9.5, 14.98], [3.0, 3.5, 14.98], [1.5, 7.74, 16.42], [1.5, 1.74, 16.42], [1.5, 12.0, 16.95], [3.0, 3.0, 16.95], [1.5, 6.0, 16.95], [3.0, 9.0, 16.95], [1.5, 10.25, 17.47], [1.5, 4.25, 17.47], [3.0, 8.49, 18.91], [3.0, 2.49, 18.91], [3.0, 0.75, 19.43], [1.5, 3.75, 19.43], [3.0, 6.75, 19.43], [1.5, 9.75, 19.43], [3.0, 11.0, 19.96], [3.0, 5.0, 19.96], [1.5, 9.24, 21.4], [1.5, 3.24, 21.4], [1.5, 1.5, 21.92], [3.0, 4.5, 21.92], [1.5, 7.5, 21.92], [3.0, 10.5, 21.92], [1.51, 11.75, 22.44], [1.51, 5.75, 22.44], [3.0, 9.97, 23.89], [3.0, 3.97, 23.89], [3.0, 2.22, 24.4], [1.54, 5.23, 24.42], [3.0, 8.22, 24.4], [1.54, 11.23, 24.42], [3.0, 0.48, 24.93], [3.0, 6.48, 24.93], [1.45, 10.82, 26.42], [1.45, 4.82, 26.42], [1.37, 3.01, 26.66], [6.0, 6.27, 26.64], [1.37, 9.01, 26.66], [-0.0, 0.27, 26.64], [1.48, 1.31, 27.35], [1.48, 7.31, 27.35], [4.5, 4.73, 6.62], [4.5, 10.73, 6.61], [4.5, 8.95, 7.18], [6.0, 11.74, 7.18], [4.5, 2.95, 7.18], [6.0, 5.74, 7.18], [4.5, 7.11, 7.54], [4.5, 1.11, 7.55], [0.0, 5.5, 9.09], [0.0, 11.5, 9.09], [0.0, 9.72, 9.59], [4.5, 0.74, 9.52], [0.0, 3.72, 9.59], [4.5, 6.73, 9.52], [0.0, 7.93, 10.05], [0.0, 1.93, 10.05], [4.5, 6.24, 11.44], [4.5, 0.24, 11.44], [4.5, 10.49, 11.97], [6.0, 1.5, 11.97], [4.5, 4.49, 11.97], [6.0, 7.49, 11.97], [4.5, 8.75, 12.49], [4.5, 2.75, 12.49], [6.0, 6.99, 13.93], [6.0, 0.99, 13.93], [6.0, 11.25, 14.46], [4.5, 2.25, 14.46], [6.0, 5.25, 14.46], [4.5, 8.25, 14.46], [6.0, 9.5, 14.98], [6.0, 3.5, 14.98], [4.5, 7.74, 16.42], [4.5, 1.74, 16.42], [4.5, 12.0, 16.95], [6.0, 3.0, 16.95], [4.5, 6.0, 16.95], [6.0, 9.0, 16.95], [4.5, 10.25, 17.47], [4.5, 4.25, 17.47], [6.0, 8.49, 18.91], [6.0, 2.49, 18.91], [6.0, 0.75, 19.43], [4.5, 3.75, 19.43], [6.0, 6.75, 19.43], [4.5, 9.75, 19.43], [6.0, 11.0, 19.96], [6.0, 5.0, 19.96], [4.5, 9.24, 21.4], [4.5, 3.24, 21.4], [4.5, 1.5, 21.92], [6.0, 4.5, 21.92], [4.5, 7.5, 21.92], [6.0, 10.5, 21.92], [4.49, 11.75, 22.44], [4.49, 5.75, 22.44], [-0.0, 10.03, 23.88], [-0.0, 4.03, 23.88], [-0.0, 2.28, 24.31], [4.46, 5.23, 24.42], [-0.0, 8.28, 24.31], [4.46, 11.23, 24.42], [-0.0, 0.53, 24.75], [-0.0, 6.53, 24.75], [4.56, 10.82, 26.42], [4.56, 4.82, 26.42], [4.63, 3.01, 26.67], [3.0, 6.08, 27.05], [4.63, 9.01, 26.67], [3.0, 0.08, 27.05], [4.52, 1.31, 27.35], [4.52, 7.31, 27.35], [0.06, 9.03, 49.36], [3.06, 9.03, 49.31], [0.05, 9.03, 47.05], [4.56, 7.53, 47.03], [4.55, 10.53, 47.03], [3.05, 9.03, 44.82], [0.05, 9.04, 44.73], [3.06, 9.04, 41.91], [0.05, 9.03, 41.81], [3.05, 9.04, 39.58], [4.56, 10.53, 39.58], [4.55, 7.53, 39.58], [0.05, 9.03, 37.34], [3.05, 9.04, 37.25], [0.05, 9.04, 34.43], [3.05, 9.03, 34.34], [0.03, 9.06, 32.02], [1.8, 10.28, 32.11], [1.33, 7.29, 31.99], [2.98, 8.81, 29.47], [-0.0, 9.2, 29.82], [0.06, 3.03, 49.36], [3.06, 3.03, 49.31], [0.05, 3.03, 47.05], [4.56, 1.53, 47.03], [4.55, 4.53, 47.03], [3.05, 3.03, 44.82], [0.05, 3.04, 44.73], [3.06, 3.04, 41.91], [0.05, 3.03, 41.81], [3.05, 3.04, 39.58], [4.56, 4.53, 39.58], [4.55, 1.53, 39.58], [0.05, 3.03, 37.34], [3.05, 3.04, 37.25], [0.05, 3.04, 34.43], [3.05, 3.03, 34.34], [0.03, 3.06, 32.02], [1.8, 4.28, 32.11], [1.33, 1.29, 31.99], [2.98, 2.81, 29.47], [-0.0, 3.2, 29.82], [3.06, 0.03, 49.36], [0.05, 0.03, 49.31], [3.05, 0.03, 47.05], [1.55, 10.53, 47.03], [1.55, 1.53, 47.03], [0.05, 0.03, 44.82], [3.05, 0.04, 44.73], [0.05, 0.04, 41.91], [3.05, 0.03, 41.81], [0.05, 0.04, 39.58], [1.56, 1.53, 39.58], [1.55, 10.53, 39.58], [3.05, 0.03, 37.34], [0.05, 0.04, 37.25], [3.06, 0.04, 34.43], [0.05, 0.03, 34.34], [3.04, 0.0, 32.15], [4.31, 1.72, 31.94], [4.79, 10.82, 32.18], [5.97, 0.12, 29.71], [3.0, 11.58, 28.82], [3.06, 6.03, 49.36], [0.05, 6.03, 49.31], [3.05, 6.03, 47.05], [1.55, 4.53, 47.03], [1.55, 7.53, 47.03], [0.05, 6.03, 44.82], [3.05, 6.04, 44.73], [0.05, 6.04, 41.91], [3.05, 6.03, 41.81], [0.05, 6.04, 39.58], [1.56, 7.53, 39.58], [1.55, 4.53, 39.58], [3.05, 6.03, 37.34], [0.05, 6.04, 37.25], [3.06, 6.04, 34.43], [0.05, 6.03, 34.34], [3.04, 6.0, 32.15], [4.31, 7.72, 31.95], [4.79, 4.82, 32.17], [5.97, 6.12, 29.71], [3.0, 5.58, 28.82]], "largest_force_eV_per_A": 0.068}, "notes_on_the_results": {"warnings": ["In the slab of Rb₂CaH₄, the elements' potentials have shifted from the bulk's by amounts that differ by 0.30 eV, and their mean places its edges.", "The crystals have begun to react or mix, and the values include that. These atoms have lost at least half of their shortest bonds to their own crystal, and are bonded to the other: 2 H of Rb₂CaH₄ (from Ca to Fe)."]}, "run_times": ["structure search with the learned potential PET-MAD and D3 (228 atoms): 519 s on 16 vCPUs (AMD EPYC).", "r²SCAN+rVV10 potentials and edges of a bulk crystal in our DFT code, 2 runs (7 to 8 atoms): 9 to 10 s each on 16 vCPUs (AMD EPYC, Intel Xeon).", "HSE06 band edges of a bulk crystal in our DFT code, 2 runs (7 to 8 atoms): 9 to 15 s each on 16 vCPUs (AMD EPYC, Intel Xeon).", "r²SCAN+rVV10 relaxation of a slab in our DFT code (228 atoms): 2,339 s on 60 vCPUs (Intel Xeon).", "r²SCAN+rVV10 single point of a slab in our DFT code (228 atoms): 443 s on 60 vCPUs (Intel Xeon).", "r²SCAN+rVV10 relaxation of a slab in our DFT code, 2 runs (84 to 144 atoms): 39 to 911 s each on 16 vCPUs (AMD EPYC).", "r²SCAN+rVV10 single point of a slab in our DFT code, 2 runs (84 to 144 atoms): 52 to 308 s each on 16 vCPUs (AMD EPYC, Intel Xeon)."]}